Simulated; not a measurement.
{"series": "Core-level shifts of Ge in β-Ga₂O₃", "what_changes": "its site, its partner and the charge", "about": "These values are gathered from the members' own records, and the series may have further members that aren't given here. A pair of members is compared in the methods that have both. The methods disagree on it if two put it in opposite orders, each by more than any stated margin, and it's otherwise too close to tell if one is within that margin. Signs are counted likewise. A percentage is null where the mean size is within the margin. Agreement between methods doesn't show that they're right.", "quantities": [{"quantity": "its Ge 2p shift, against the line of Ge_Ga(+1) in the same crystal, in eV", "methods_and_checks": ["Each is a ΔSCF shift in VASP, with a whole core hole, on r²SCAN's structure in a cell of 170 sites, and is positive for a higher binding energy. A small v is a vacancy. This method missed its lab check: r²SCAN's shifts of hosts' atoms were a mean 56% off those measured for the same bonds at surfaces, at interfaces and in films, mostly too large at charged defects and too small at neutral ones, and its shifts of guests were 89% off. That of Si–H in silicon had the wrong sign, and no metal's line was checked."], "members": [{"member": "Al_Ga–Ge_Ga(+1)", "note": "The Ge has 4 O at 1.77 to 1.78 Å. The site of Ga that holds Al is of kind 2 of 2, which has 6 O at 1.94 to 2.07 Å in the perfect crystal. The site of Ga that holds Ge is of kind 1 of 2, which has 4 O at 1.84 to 1.87 Å in the perfect crystal.", "r²SCAN": 0.0, "HSE06": -0.01, "PBEsol": 0.0}, {"member": "Be_Ga–Ge_Ga(0)", "note": "The Ge has 4 O at 1.76 to 1.79 Å. The site of Ga that holds Be is of kind 1 of 2, which has 4 O at 1.84 to 1.87 Å in the perfect crystal. The site of Ga that holds Ge is of kind 1 of 2, which has 4 O at 1.84 to 1.87 Å in the perfect crystal.", "r²SCAN": -0.43, "HSE06": -0.44, "PBEsol": -0.41}, {"member": "C_O–Ge_Ga(+1)", "note": "The Ge has 3 O at 1.79 to 1.82 Å and 1 C at 1.91 Å. The site of O that holds C is of kind 2 of 3, which has 3 Ga at 1.84 to 1.94 Å in the perfect crystal. The site of Ga that holds Ge is of kind 1 of 2, which has 4 O at 1.84 to 1.87 Å in the perfect crystal.", "r²SCAN": -0.68, "HSE06": -0.68, "PBEsol": -0.61}, {"member": "C_O–Ge_Ga(-1)", "note": "The Ge has 3 O at 1.81 to 1.83 Å and 1 C at 1.82 Å. The site of O that holds C is of kind 1 of 3, which has 4 Ga at 1.87 to 2.07 Å in the perfect crystal. The site of Ga that holds Ge is of kind 1 of 2, which has 4 O at 1.84 to 1.87 Å in the perfect crystal.", "r²SCAN": -1.89, "HSE06": -1.91, "PBEsol": -1.75}, {"member": "Ca_Ga–Ge_Ga(0)", "note": "The Ge has 4 O at 1.73 to 1.78 Å. The site of Ga that holds Ca is of kind 2 of 2, which has 6 O at 1.94 to 2.07 Å in the perfect crystal. The site of Ga that holds Ge is of kind 1 of 2, which has 4 O at 1.84 to 1.87 Å in the perfect crystal.", "r²SCAN": -0.42, "HSE06": -0.43, "PBEsol": -0.41}, {"member": "F_O–Ge_Ga(0)", "note": "The Ge has 3 O at 1.84 to 1.91 Å and 1 Ga at 2.60 Å. The site of O that holds F is of kind 2 of 3, which has 3 Ga at 1.84 to 1.94 Å in the perfect crystal. The site of Ga that holds Ge is of kind 1 of 2, which has 4 O at 1.84 to 1.87 Å in the perfect crystal.", "r²SCAN": -1.87, "HSE06": -1.9, "PBEsol": -1.72}, {"member": "Ge_Ga–H_i(0)", "note": "The Ge has 1 H at 1.57 Å and 4 O at 1.82 to 1.87 Å. The site of Ga that holds Ge is of kind 1 of 2, which has 4 O at 1.84 to 1.87 Å in the perfect crystal.", "r²SCAN": -1.22, "HSE06": -1.23, "PBEsol": -1.19}, {"member": "Ge_Ga–In_Ga(+1)", "note": "The Ge has 4 O at 1.76 to 1.78 Å. The site of Ga that holds Ge is of kind 1 of 2, which has 4 O at 1.84 to 1.87 Å in the perfect crystal. The site of Ga that holds In is of kind 2 of 2, which has 6 O at 1.94 to 2.07 Å in the perfect crystal.", "r²SCAN": -0.01, "HSE06": -0.01, "PBEsol": -0.02}, {"member": "Ge_Ga–Mg_Ga(0)", "note": "The Ge has 4 O at 1.74 to 1.79 Å. The site of Ga that holds Ge is of kind 1 of 2, which has 4 O at 1.84 to 1.87 Å in the perfect crystal. The site of Ga that holds Mg is of kind 2 of 2, which has 6 O at 1.94 to 2.07 Å in the perfect crystal.", "r²SCAN": -0.43, "HSE06": -0.44, "PBEsol": -0.41}, {"member": "Ge_Ga–N_O(0)", "note": "The Ge has 1 N at 1.79 Å and 3 O at 1.79 to 1.80 Å. The site of Ga that holds Ge is of kind 1 of 2, which has 4 O at 1.84 to 1.87 Å in the perfect crystal. The site of O that holds N is of kind 1 of 3, which has 4 Ga at 1.87 to 2.07 Å in the perfect crystal.", "r²SCAN": -0.94, "HSE06": -0.95, "PBEsol": -0.86}, {"member": "Ge_Ga–O_i(+1)", "note": "The Ge has 6 O at 1.85 to 1.98 Å. The site of Ga that holds Ge is of kind 2 of 2, which has 6 O at 1.94 to 2.08 Å in the perfect crystal. The site of O that holds O and O is of kind 3 of 3, which has 3 Ga at 1.84 to 1.94 Å in the perfect crystal.", "r²SCAN": -0.19, "HSE06": -0.17, "PBEsol": -0.24}, {"member": "Ge_Ga–O_i(-1)", "note": "The Ge has 5 O at 1.81 to 1.87 Å. The site of Ga that holds Ge is of kind 1 of 2, which has 4 O at 1.84 to 1.87 Å in the perfect crystal.", "r²SCAN": -1.44, "HSE06": -1.46, "PBEsol": -1.4}, {"member": "Ge_Ga–Zn_Ga(0)", "note": "The Ge has 4 O at 1.74 to 1.79 Å. The site of Ga that holds Ge is of kind 1 of 2, which has 4 O at 1.84 to 1.87 Å in the perfect crystal. The site of Ga that holds Zn is of kind 1 of 2, which has 4 O at 1.84 to 1.87 Å in the perfect crystal.", "r²SCAN": -0.52, "HSE06": -0.53, "PBEsol": -0.51}, {"member": "Ge_Ga–v_Ga(-2)", "note": "The Ge has 6 O at 1.85 to 1.94 Å. The empty site of Ga is of kind 1 of 2, which has 4 O at 1.84 to 1.87 Å in the perfect crystal. The empty site of Ga is of kind 1 of 2, which has 4 O at 1.84 to 1.87 Å in the perfect crystal.", "r²SCAN": -1.85, "HSE06": -1.89, "PBEsol": -1.82}, {"member": "Ge_Ga–v_O(+1)", "note": "The Ge has 3 O at 1.82 to 1.85 Å and 1 Ga at 2.58 Å. The empty site of O is of kind 2 of 3, which has 3 Ga at 1.84 to 1.94 Å in the perfect crystal. The site of Ga that holds Ge is of kind 1 of 2, which has 4 O at 1.84 to 1.87 Å in the perfect crystal.", "r²SCAN": -0.92, "HSE06": -0.92, "PBEsol": -0.84}], "agreement": {"margin": 0.1, "all methods": {"on_each_member's_sign": {"agree": 13, "disagree": 0, "too_close_to_tell": 2}, "on_each_pair's_order": {"agree": 93, "disagree": 0, "too_close_to_tell": 12}}, "HSE06 against r²SCAN": {"on_each_member's_sign": {"agree": 13, "disagree": 0, "too_close_to_tell": 2}, "on_each_pair's_order": {"agree": 94, "disagree": 0, "too_close_to_tell": 11}, "mean_difference": -0.0107, "mean_absolute_difference_as_percent_of_the_mean_size": 1.6, "mean_absolute_difference_in_changes_between_members_as_percent_of_their_mean_size": 1.9}, "PBEsol against r²SCAN": {"on_each_member's_sign": {"agree": 13, "disagree": 0, "too_close_to_tell": 2}, "on_each_pair's_order": {"agree": 93, "disagree": 0, "too_close_to_tell": 12}, "mean_difference": 0.0413, "mean_absolute_difference_as_percent_of_the_mean_size": 5.8, "mean_absolute_difference_in_changes_between_members_as_percent_of_their_mean_size": 7.9}}}]}